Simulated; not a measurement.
{"material": "P6₃/mmc Ti₂AlC(0001) on F-43m ZnTe(110)", "family": "metals on semiconductors and insulators", "design": {"substrate": "ZnTe", "film": "Ti2AlC", "fit": 1}, "method": "One abrupt interface between two stoichiometric slabs in vacuum, at 0 K, with the film strained to the substrate. Indices are on the axes of each space group's standard setting. Each crystal was relaxed beforehand in r²SCAN+rVV10 in VASP. The learned potential PET-MAD ranked its faces and endings, and with D3 chose the arrangement, and but for magnetic metals and some other magnets set the film's thinning and inner displacements and each slab's far face, which DFT holds as they are. r²SCAN+rVV10 in our DFT code (PAW, 480 eV, dipole correction) relaxed up to 6 Å on each side of the interface, and the same atoms of each slab alone, for up to three pairs of endings. The values are those of the pair with the highest work of separation less the cost of its two cuts, which is the potential's less what the bare slabs gain in DFT. Band edges are those of the unstrained bulk crystals in HSE06, plus any spin–orbit shift from r²SCAN in VASP, lined up by the atoms' potentials in each slab's middle, and followed to the interface along any field there.", "check_against_measurements": {"summary": "The barriers were compared with published measurements on 249 pairs, whatever face was measured and with a pair's two barriers related by its measured gap, and were 0.45 eV off for electrons and 0.53 for holes (root mean square), with the largest misses on wide gaps. Their differences between two substrates under one metal beat predicting none, though for electrons only narrowly without the gaps of over 5 eV, but those between two metals on one substrate didn't: they were 0.44 eV off against 0.38, though 70% of those measured at 0.2 eV or more had the right sign. The works were compared with those of 62 pairs, mostly from liquid drops on ceramics or glass and then raised by 28% (the median by which the solid metals' calculated surface energies exceed their liquids' measured surface tensions), and were 0.76 J/m² too high on average, most of all on nitrides, SiC and diamond, and their differences were worse than predicting none (1.04 against 0.54 J/m²). The dipole is unchecked. Where two metals' barriers were calculated to differ by 0.65 eV or more, the measured difference was typically a third of that, so a ranking of metals is the calculation's, and may not hold in real contacts. The 25 electron barriers that were calculated at 0.6 eV or less, with 1.5 eV or more for holes, were 0.5 eV too low on average. About a fifth of the library was added after this comparison: most of its magnets, ordered alloys and semimetals, every crystal of over 24 atoms, and those with Pr, Nd or a noble gas. Eleven electron barriers with those metals, seven of them Cr's, were then 0.77 eV off, or 0.43 without Cr on BN, which was 2.2 eV too low. Three more were stopped unfinished.", "properties": {"electron barrier": {"bar": "missed, with an error in a change of substrate of 0.63 eV, against a bar of 0.40 and 1.31 for predicting no change", "least_change_taken_as_resolved": "0.65 eV"}, "hole barrier": {"bar": "missed, with an error in a change of substrate of 0.80 eV, against a bar of 0.40 and 1.71 for predicting no change", "least_change_taken_as_resolved": "0.8 eV"}}, "failed": {"a barrier's change between two metals on one substrate": "an error of 0.44 eV, against a bar of 0.40 and 0.38 for predicting no change", "work of separation": "an error in a change of 1.04 J/m², against a bar of 0.45 and 0.54 for predicting no change"}}, "known_limit": "Against measurements of liquid metals on crystals with a gap, this method's works of separation did worse than predicting no change. They are those of ideal, clean faces, and can be many times the measured ones, above all on diamond, SiC and nitrides. Our DFT code often warns that a k-mesh, which is shifted off Γ, lacks the crystal's symmetry. For 107 bulk crystals with that warning, the HSE06 gaps were within 0.1 eV of VASP's. Its effect on the slabs is untested.", "warnings": ["Nothing tests how far the two crystals would react in time, or whether this interface could be grown. Other faces, endings or oxygen contents can give very different values."], "caution": "Some of these results are doubtful; see the notes after them.", "substrate": {"formula": "ZnTe", "space_group": "F-43m", "lattice_lengths_A": [6.085, 6.085, 6.085], "face": "(110)", "cells_in_the_ending": 1, "outer_planes_before_relaxing": "ZnTe, ZnTe at 2.2 Å", "on_the_relaxed_bare_face": "each element's outermost atom lies at a depth of 0.0 Å for Te and 0.7 Å for Zn", "hse06_gap_eV": 2.03, "r2scan_rvv10_gap_without_spin_orbit_coupling_eV": 1.83, "spin_orbit_coupling_included": true, "bare_ionisation_energy_eV": 5.37, "bare_electron_affinity_eV": 3.33}, "film": {"formula": "Ti2AlC", "space_group": "P6_3/mmc", "lattice_lengths_A": [3.052, 3.052, 13.682], "face": "(0001)", "cells_in_the_ending": 1, "outer_planes_before_relaxing": "Ti, C at 1.1 Å, Ti at 2.3 Å", "on_the_relaxed_bare_face": "each element's outermost atom lies at a depth of 0.0 Å for Ti, 1.1 Å for C and 4.5 Å for Al", "note": "The lattice lengths are the unstrained crystal's, and the bare levels the strained film's.", "bare_work_function_eV": 4.82}, "fit": "16 cells of Ti₂AlC(0001) on 5 of ZnTe(110), with [11-20] along [001], in 130.9 Å² and 218 atoms; the film is strained by +1.8% and −0.3% in the plane and −0.4% along its normal", "values": {"electron_barrier_eV": 0.77, "hole_barrier_eV": 1.27, "work_of_separation_J_per_m2": 2.37, "shortest_distance_across_A": 2.63, "interface_dipole_eV": 0.72}, "standard_errors": {}, "definitions": {"electron_barrier_eV": "The substrate's conduction edge less the Fermi level.", "hole_barrier_eV": "The Fermi level less the substrate's valence edge.", "work_of_separation_J_per_m2": "The energy to part the interface into two relaxed slabs, with the film still strained.", "shortest_distance_across_A": "The shortest distance between an atom of the substrate and one of the film.", "interface_dipole_eV": "How far joining raises the film's levels against the substrate's, from where a common vacuum level puts them."}, "search": ["the learned potential PET-MAD, with D3's dispersion, relaxed 32 placings of 2 pairs of endings, and has a work of separation of 2.62 J/m² for this one", "ZnTe ends, before relaxing and in one cell of its face, in ZnTe, ZnTe at 2.2 Å", "Ti₂AlC ends, before relaxing and in one cell of its face, in Ti, C at 1.1 Å, Ti at 2.3 Å"], "other_endings": [], "bonding": "shortest distance across 2.63 Å (Ti–Zn, the film's atom first); contacts within 1.17 times their covalent radii and 0.7 Å of both atoms' shortest: Ti–Zn 11.5 per nm² at 2.63–3.17 Å, Ti–Te 11.5 per nm² at 2.67–3.27 Å", "structure": {"cell_A": [[0.0, 6.085, 0.0], [-21.515, 0.0, 0.0], [0.0, 0.0, 44.8]], "symbols": "Zn Te Zn Te Zn Te Zn Te Zn Te Zn Te Zn Te Zn Te Zn Te Zn Te Zn Te Zn Te Zn Te Zn Te Zn Te Zn Te Zn Te Zn Te Zn Te Zn Te Zn Te Zn Te Zn Te Zn Te Zn Te Zn Te Zn Te Zn Te Zn Te Zn Te Zn Te Zn Te Zn Te Zn Te Zn Te Zn Te Zn Te Zn Te Zn Te Zn Te Zn Te Zn Te Zn Te Zn Te Zn Te Al Ti C Ti Al Ti C Ti Al Ti C Ti Al Ti C Ti Al Ti C Ti Al Ti C Ti Al Ti C Ti Al Ti C Ti Al Ti C Ti Al Ti C Ti Al Ti C Ti Al Ti C Ti Al Ti C Ti Al Ti C Ti Al Ti C Ti Al Ti C Ti Al Ti C Ti Al Ti C Ti Al Ti C Ti Al Ti C Ti Al Ti C Ti Al Ti C Ti Al Ti C Ti Al Ti C Ti Al Ti C Ti Al Ti C Ti Al Ti C Ti Al Ti C Ti Al Ti C Ti Al Ti C Ti Al Ti C Ti Al Ti C Ti", "substrate_atoms": 90, "positions_from_the_learned_potential_A": [[-17.22, 5.62, 7.63], [-15.06, 4.4, 6.9], [-15.06, 3.06, 9.16], [-17.21, 1.53, 9.26], [-17.21, 6.07, 11.41], [-15.06, 4.55, 11.37], [-15.06, 3.04, 13.53], [-17.21, 1.52, 13.53], [-17.21, 0.0, 15.69], [-15.06, 4.56, 15.69], [-15.06, 3.04, 17.84], [-17.21, 1.52, 17.84], [-17.21, 0.0, 19.96], [-15.05, 4.63, 19.99], [-15.1, 3.28, 22.22], [-17.15, 1.59, 22.07], [-17.59, 0.82, 24.53], [-14.88, 5.07, 24.36], [-12.91, 5.62, 7.63], [-10.76, 4.4, 6.9], [-10.76, 3.06, 9.16], [-12.91, 1.53, 9.26], [-12.91, 6.07, 11.41], [-10.76, 4.55, 11.37], [-10.76, 3.04, 13.53], [-12.91, 1.52, 13.53], [-12.91, 0.0, 15.69], [-10.76, 4.56, 15.69], [-10.76, 3.04, 17.84], [-12.91, 1.52, 17.84], [-12.94, 0.11, 20.03], [-10.79, 4.67, 19.92], [-10.73, 3.21, 22.04], [-12.93, 1.79, 22.11], [-12.3, 1.01, 24.51], [-10.85, 4.84, 24.24], [-8.61, 5.62, 7.63], [-6.46, 4.4, 6.9], [-6.46, 3.06, 9.16], [-8.61, 1.53, 9.26], [-8.61, 6.07, 11.41], [-6.45, 4.55, 11.37], [-6.45, 3.04, 13.53], [-8.61, 1.52, 13.53], [-8.61, 0.0, 15.69], [-6.45, 4.56, 15.69], [-6.45, 3.04, 17.84], [-8.61, 1.52, 17.84], [-8.59, 6.04, 19.92], [-6.43, 4.54, 20.01], [-6.42, 2.87, 22.01], [-8.68, 1.56, 22.0], [-8.48, 0.89, 24.51], [-6.71, 3.96, 24.46], [-4.31, 5.62, 7.63], [-2.15, 4.4, 6.9], [-2.15, 3.06, 9.16], [-4.31, 1.53, 9.26], [-4.3, 6.07, 11.41], [-2.15, 4.55, 11.37], [-2.15, 3.04, 13.53], [-4.3, 1.52, 13.53], [-4.3, 0.0, 15.69], [-2.15, 4.56, 15.69], [-2.15, 3.04, 17.84], [-4.3, 1.52, 17.84], [-4.29, 6.06, 19.95], [-2.16, 4.5, 20.02], [-2.08, 2.76, 21.95], [-4.29, 1.31, 22.24], [-3.92, 5.91, 24.49], [-1.6, 3.93, 24.37], [-0.01, 5.62, 7.63], [-19.37, 4.4, 6.9], [-19.37, 3.06, 9.16], [-0.0, 1.53, 9.26], [-21.51, 6.07, 11.41], [-19.36, 4.55, 11.37], [-19.36, 3.04, 13.53], [0.0, 1.52, 13.53], [0.0, 0.0, 15.69], [-19.36, 4.56, 15.69], [-19.36, 3.04, 17.84], [0.0, 1.52, 17.84], [-0.01, 6.01, 19.92], [-19.36, 4.55, 20.0], [-19.41, 2.91, 22.03], [-21.46, 1.25, 22.19], [-1.26, 0.86, 24.52], [-19.2, 4.04, 24.45], [-9.44, 5.41, 37.9], [-10.36, 0.84, 35.68], [-11.26, 5.41, 34.52], [-9.46, 5.41, 33.38], [-10.37, 0.84, 31.14], [-9.46, 5.4, 28.89], [-11.25, 5.37, 27.74], [-10.35, 0.8, 26.6], [-6.75, 3.88, 37.9], [-7.67, 5.41, 35.68], [-8.57, 3.88, 34.52], [-6.77, 3.89, 33.38], [-7.68, 5.41, 31.14], [-6.77, 3.9, 28.9], [-8.56, 3.88, 27.73], [-7.67, 5.43, 26.64], [-9.44, 2.36, 37.9], [-10.36, 3.88, 35.68], [-11.26, 2.36, 34.52], [-9.46, 2.36, 33.38], [-10.37, 3.89, 31.14], [-9.46, 2.35, 28.89], [-11.26, 2.32, 27.75], [-10.36, 3.83, 26.67], [-6.75, 0.84, 37.9], [-7.67, 2.36, 35.68], [-8.57, 0.84, 34.52], [-6.77, 0.84, 33.38], [-7.68, 2.37, 31.14], [-6.77, 0.86, 28.9], [-8.57, 0.84, 27.78], [-7.66, 2.36, 26.63], [-4.06, 5.41, 37.9], [-4.98, 0.84, 35.68], [-5.88, 5.41, 34.52], [-4.09, 5.41, 33.38], [-4.99, 0.84, 31.14], [-4.08, 5.42, 28.9], [-5.87, 5.43, 27.74], [-4.96, 0.88, 26.68], [-1.37, 3.88, 37.9], [-2.29, 5.41, 35.68], [-3.19, 3.88, 34.52], [-1.4, 3.89, 33.38], [-2.3, 5.41, 31.14], [-1.4, 3.91, 28.88], [-3.18, 3.91, 27.73], [-2.3, 5.46, 26.6], [-4.06, 2.36, 37.9], [-4.98, 3.88, 35.68], [-5.88, 2.36, 34.52], [-4.09, 2.36, 33.38], [-4.99, 3.89, 31.14], [-4.08, 2.4, 28.89], [-5.88, 2.4, 27.74], [-4.97, 3.95, 26.62], [-1.37, 0.84, 37.9], [-2.29, 2.36, 35.68], [-3.19, 0.84, 34.52], [-1.4, 0.84, 33.38], [-2.3, 2.37, 31.14], [-1.4, 0.86, 28.89], [-3.19, 0.87, 27.77], [-2.28, 2.37, 26.62], [-20.2, 5.41, 37.9], [-21.12, 0.84, 35.68], [-0.5, 5.41, 34.52], [-20.22, 5.41, 33.38], [-21.12, 0.84, 31.14], [-20.23, 5.41, 28.9], [-0.49, 5.42, 27.72], [-21.1, 0.86, 26.68], [-17.51, 3.88, 37.9], [-18.43, 5.41, 35.68], [-19.32, 3.88, 34.52], [-17.53, 3.89, 33.38], [-18.44, 5.41, 31.14], [-17.53, 3.87, 28.89], [-19.34, 3.89, 27.79], [-18.44, 5.42, 26.67], [-20.2, 2.36, 37.9], [-21.12, 3.88, 35.68], [-0.5, 2.36, 34.52], [-20.22, 2.36, 33.38], [-21.12, 3.89, 31.14], [-20.23, 2.37, 28.89], [-0.5, 2.39, 27.72], [-21.12, 3.91, 26.57], [-17.51, 0.84, 37.9], [-18.43, 2.36, 35.68], [-19.32, 0.84, 34.52], [-17.53, 0.84, 33.38], [-18.44, 2.37, 31.14], [-17.52, 0.83, 28.9], [-19.32, 0.85, 27.77], [-18.43, 2.36, 26.64], [-14.82, 5.41, 37.9], [-15.74, 0.84, 35.68], [-16.63, 5.41, 34.52], [-14.84, 5.41, 33.38], [-15.75, 0.84, 31.14], [-14.84, 5.39, 28.88], [-16.63, 5.38, 27.73], [-15.74, 0.79, 26.6], [-12.13, 3.88, 37.9], [-13.05, 5.41, 35.68], [-13.95, 3.88, 34.52], [-12.15, 3.89, 33.38], [-13.06, 5.41, 31.14], [-12.16, 3.86, 28.89], [-13.95, 3.87, 27.74], [-13.03, 5.37, 26.57], [-14.82, 2.36, 37.9], [-15.74, 3.88, 35.68], [-16.63, 2.36, 34.52], [-14.84, 2.36, 33.38], [-15.75, 3.89, 31.14], [-14.84, 2.33, 28.87], [-16.64, 2.33, 27.73], [-15.73, 3.85, 26.65], [-12.13, 0.84, 37.9], [-13.05, 2.36, 35.68], [-13.95, 0.84, 34.52], [-12.15, 0.84, 33.38], [-13.06, 2.37, 31.14], [-12.16, 0.8, 28.89], [-13.94, 0.81, 27.71], [-13.03, 2.34, 26.66]], "relaxed_positions_A": [[-17.22, 5.62, 7.63], [-15.06, 4.4, 6.9], [-15.06, 3.06, 9.16], [-17.21, 1.53, 9.26], [-17.21, 6.07, 11.41], [-15.06, 4.55, 11.37], [-15.06, 3.04, 13.53], [-17.21, 1.52, 13.53], [-17.21, 0.0, 15.69], [-15.06, 4.56, 15.69], [-15.06, 3.04, 17.84], [-17.21, 1.52, 17.84], [-17.2, 0.0, 19.98], [-15.05, 4.62, 20.01], [-15.11, 3.28, 22.3], [-17.18, 1.61, 22.07], [-17.49, 0.84, 24.54], [-14.9, 5.1, 24.36], [-12.91, 5.62, 7.63], [-10.76, 4.4, 6.9], [-10.76, 3.06, 9.16], [-12.91, 1.53, 9.26], [-12.91, 6.07, 11.41], [-10.76, 4.55, 11.37], [-10.76, 3.04, 13.53], [-12.91, 1.52, 13.53], [-12.91, 0.0, 15.69], [-10.76, 4.56, 15.69], [-10.76, 3.04, 17.84], [-12.91, 1.52, 17.84], [-12.94, 0.11, 20.06], [-10.79, 4.67, 19.92], [-10.71, 3.22, 22.07], [-12.92, 1.8, 22.12], [-12.33, 1.01, 24.51], [-10.79, 4.88, 24.27], [-8.61, 5.62, 7.63], [-6.46, 4.4, 6.9], [-6.46, 3.06, 9.16], [-8.61, 1.53, 9.26], [-8.61, 6.07, 11.41], [-6.45, 4.55, 11.37], [-6.45, 3.04, 13.53], [-8.61, 1.52, 13.53], [-8.61, 0.0, 15.69], [-6.45, 4.56, 15.69], [-6.45, 3.04, 17.84], [-8.61, 1.52, 17.84], [-8.59, 6.05, 19.94], [-6.43, 4.54, 20.0], [-6.43, 2.89, 22.04], [-8.66, 1.56, 22.0], [-8.48, 0.97, 24.53], [-6.73, 3.94, 24.47], [-4.31, 5.62, 7.63], [-2.15, 4.4, 6.9], [-2.15, 3.06, 9.16], [-4.31, 1.53, 9.26], [-4.3, 6.07, 11.41], [-2.15, 4.55, 11.37], [-2.15, 3.04, 13.53], [-4.3, 1.52, 13.53], [-4.3, 0.0, 15.69], [-2.15, 4.56, 15.69], [-2.15, 3.04, 17.84], [-4.3, 1.52, 17.84], [-4.3, 6.07, 19.97], [-2.17, 4.5, 20.01], [-2.1, 2.75, 21.96], [-4.3, 1.32, 22.22], [-3.84, 5.97, 24.49], [-1.61, 3.93, 24.38], [-0.01, 5.62, 7.63], [-19.37, 4.4, 6.9], [-19.37, 3.06, 9.16], [-0.0, 1.53, 9.26], [-21.51, 6.07, 11.41], [-19.36, 4.55, 11.37], [-19.36, 3.04, 13.53], [0.0, 1.52, 13.53], [0.0, 0.0, 15.69], [-19.36, 4.56, 15.69], [-19.36, 3.04, 17.84], [0.0, 1.52, 17.84], [-0.02, 6.01, 19.94], [-19.36, 4.56, 19.99], [-19.43, 2.94, 22.06], [-21.47, 1.26, 22.2], [-1.3, 0.88, 24.53], [-19.2, 4.05, 24.47], [-9.45, 5.38, 37.92], [-10.37, 0.81, 35.7], [-11.27, 5.38, 34.54], [-9.48, 5.38, 33.4], [-10.38, 0.82, 31.16], [-9.47, 5.37, 28.9], [-11.24, 5.35, 27.73], [-10.36, 0.81, 26.62], [-6.76, 3.86, 37.92], [-7.68, 5.38, 35.7], [-8.58, 3.86, 34.54], [-6.79, 3.86, 33.4], [-7.69, 5.38, 31.16], [-6.78, 3.88, 28.9], [-8.56, 3.86, 27.73], [-7.68, 5.42, 26.63], [-9.45, 2.33, 37.92], [-10.37, 3.86, 35.7], [-11.27, 2.33, 34.54], [-9.48, 2.34, 33.4], [-10.38, 3.86, 31.16], [-9.46, 2.33, 28.91], [-11.27, 2.3, 27.78], [-10.36, 3.77, 26.66], [-6.76, 0.81, 37.92], [-7.68, 2.34, 35.7], [-8.58, 0.81, 34.54], [-6.79, 0.81, 33.4], [-7.69, 2.34, 31.16], [-6.78, 0.83, 28.91], [-8.58, 0.81, 27.8], [-7.67, 2.33, 26.65], [-4.08, 5.38, 37.92], [-4.99, 0.81, 35.7], [-5.89, 5.38, 34.54], [-4.1, 5.38, 33.4], [-5.0, 0.82, 31.16], [-4.08, 5.39, 28.9], [-5.88, 5.4, 27.73], [-4.98, 0.85, 26.67], [-1.39, 3.86, 37.92], [-2.3, 5.38, 35.7], [-3.2, 3.86, 34.54], [-1.41, 3.86, 33.4], [-2.31, 5.38, 31.16], [-1.39, 3.88, 28.87], [-3.18, 3.88, 27.72], [-2.32, 5.44, 26.6], [-4.08, 2.33, 37.92], [-4.99, 3.86, 35.7], [-5.89, 2.33, 34.54], [-4.1, 2.34, 33.4], [-5.0, 3.86, 31.16], [-4.08, 2.37, 28.9], [-5.88, 2.38, 27.74], [-4.97, 3.91, 26.61], [-1.39, 0.81, 37.92], [-2.3, 2.34, 35.7], [-3.2, 0.81, 34.54], [-1.41, 0.81, 33.4], [-2.31, 2.34, 31.16], [-1.39, 0.83, 28.9], [-3.2, 0.84, 27.78], [-2.28, 2.33, 26.62], [-20.21, 5.38, 37.92], [-21.13, 0.81, 35.7], [-0.51, 5.38, 34.54], [-20.23, 5.38, 33.4], [-21.14, 0.82, 31.16], [-20.23, 5.38, 28.9], [-0.49, 5.4, 27.72], [-21.1, 0.84, 26.66], [-17.52, 3.86, 37.92], [-18.44, 5.38, 35.7], [-19.34, 3.86, 34.54], [-17.54, 3.86, 33.4], [-18.45, 5.38, 31.16], [-17.53, 3.85, 28.89], [-19.32, 3.87, 27.77], [-18.44, 5.42, 26.66], [-20.21, 2.33, 37.92], [-21.13, 3.86, 35.7], [-0.51, 2.33, 34.54], [-20.23, 2.34, 33.4], [-21.14, 3.86, 31.16], [-20.22, 2.35, 28.9], [-0.5, 2.35, 27.73], [-21.12, 3.87, 26.59], [-17.52, 0.81, 37.92], [-18.44, 2.34, 35.7], [-19.34, 0.81, 34.54], [-17.54, 0.81, 33.4], [-18.45, 2.34, 31.16], [-17.52, 0.8, 28.91], [-19.32, 0.82, 27.77], [-18.42, 2.32, 26.65], [-14.83, 5.38, 37.92], [-15.75, 0.81, 35.7], [-16.65, 5.38, 34.54], [-14.86, 5.38, 33.4], [-15.76, 0.82, 31.16], [-14.84, 5.37, 28.88], [-16.62, 5.35, 27.71], [-15.73, 0.8, 26.62], [-12.14, 3.86, 37.92], [-13.06, 5.38, 35.7], [-13.96, 3.86, 34.54], [-12.17, 3.86, 33.4], [-13.07, 5.38, 31.16], [-12.16, 3.85, 28.9], [-13.95, 3.85, 27.74], [-13.04, 5.38, 26.58], [-14.83, 2.33, 37.92], [-15.75, 3.86, 35.7], [-16.65, 2.33, 34.54], [-14.86, 2.34, 33.4], [-15.76, 3.86, 31.16], [-14.84, 2.32, 28.9], [-16.64, 2.31, 27.75], [-15.71, 3.79, 26.64], [-12.14, 0.81, 37.92], [-13.06, 2.34, 35.7], [-13.96, 0.81, 34.54], [-12.17, 0.81, 33.4], [-13.07, 2.34, 31.16], [-12.15, 0.77, 28.91], [-13.93, 0.79, 27.74], [-13.03, 2.31, 26.69]], "largest_force_eV_per_A": 0.019}, "notes_on_the_results": {"warnings": ["The joined cell has rearranged, moving an atom of Zn in ZnTe by 1.6 Å, and another search could end elsewhere.", "The crystals have begun to react or mix, and the values include that. These atoms have lost at least half of their shortest bonds to their own crystal, and are bonded to the other: 1 Te of ZnTe (from Zn to Ti)."]}, "run_times": ["structure search with the learned potential PET-MAD and D3 (218 atoms): 240 s on 16 vCPUs (Intel Xeon).", "r²SCAN+rVV10 potentials and edges of a bulk crystal in our DFT code (2 atoms): 4 s on 16 vCPUs (AMD EPYC).", "HSE06 band edges of a bulk crystal in our DFT code (2 atoms): 26 s on 16 vCPUs (Intel Xeon).", "r²SCAN+rVV10 relaxation of a slab in our DFT code, 3 runs (90 to 218 atoms): 93 to 1,669 s each on 16 vCPUs (AMD EPYC).", "r²SCAN+rVV10 single point of a slab in our DFT code (218 atoms): 445 s on 60 vCPUs (AMD EPYC).", "r²SCAN+rVV10 single point of a slab in our DFT code, 2 runs (90 to 128 atoms): 127 to 163 s each on 16 vCPUs (AMD EPYC)."]}